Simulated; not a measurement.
{"reaction": "Hf(MeCp)2(CH3)2 + Si(NH2)4 → Hf(MeCp)2(CH3)(NH2) + Si(CH3)(NH2)3", "site": "Si(NH2)4 stands for an amino group. The surface is silicon nitride.", "what": "Exchange. It breaks Hf–C and Si–N, and makes Hf–N and Si–C.", "abbreviations": {"MeCp": "methylcyclopentadienyl, C6H7"}, "about": "In area-selective deposition, unwanted growth often starts at a few sites or flaws of the surface that should stay bare. This is one first reaction at such a site, of a precursor, a fragment of one, an inhibitor, a co-reactant or a by-product. The second reactant is a small molecule that stands for one site of a surface, and its other groups only cap the bonds that would go on into the solid. It's free in the gas, so it lacks the solid's stiffness, crowding and neighbouring sites, and a cap that bends round and binds can set a value or a trend. Each molecule is taken as a monomer, though some dimerise, as many of Al's do. The entropies and rates are those of two free molecules, so they don't give a chance of sticking to a surface. The reaction was listed by rule, so the same pair may react faster in another way, and its molecules may never have been made. A complex may be held by a cap, and needn't be the lowest. Formulas show which atoms were joined at the start, and no multiple bonds.", "method": {"program": "PySCF 2.15.1, in Gaussian basis sets with density fitting. Elements beyond Kr have scalar-relativistic core potentials, and lighter ones no relativity.", "search": "The learned potential OrbMol-v2 searched each molecule's shapes, conformers and spins. It sought the path from random guesses with the bonds half made, and by drawing the free molecules together, and followed each saddle down on both sides. Isomers of one complex are taken to interconvert freely.", "structures": "The lowest few forms of each molecule and the lowest path's saddles were relaxed in ωB97X-D3(BJ), in def2-TZVP with def2-SVP on C and H. So were that path's intermediates, and the reactants' complex and the deepest one where the potential binds them by over 34 kJ/mol, in one whole spin. That functional also gave the harmonic vibrations (by finite differences), the dipoles, the Mayer bond orders and the Hirshfeld charges, whose free atoms are spherical, spin-restricted Hartree–Fock ones.", "energies": "Single points on those structures in def2-TZVPD, with no counterpoise correction. ωB97M-V is the main method, and each molecule has the spin that is lowest in it. Open shells are unrestricted, and so is a singlet saddle, pair's complex or molecule with a partly filled d shell, where ωB97X-D3(BJ) finds that lower. Those states were tested for stability only in that functional, from which the others start. The d⁰ molecules of Cr, Ru and Os were tested too, unless a doubt says otherwise, but are taken as open shells only where all four functionals prefer that by 8 kJ/mol or more, since exact exchange favours it. Other singlet molecules are restricted and untested. r²SCAN has no exact exchange, and usually puts barriers too low. Spin–orbit coupling is left out, but for the levels of free O, OH and halogen atoms, which are from separate first-order PBE0 runs in our DFT code.", "thermal_terms": "Ideal gases at 1 bar, of rigid rotors with unscaled harmonic vibrations, each in one conformer. The entropy of modes under about 100 cm⁻¹ is damped by Grimme's formula. All the methods share these terms.", "rates": "Transition-state theory from the free reactants over each saddle, with Eckart's tunnelling. That is in series with their meeting, as hard spheres 5 Å across, and with the products' parting, by detailed balance with such a meeting (or for a single product, with its falling apart at kT/h). They're forward rates, in the limit of high pressure, with any complex in a steady state. An error of 10 kJ/mol changes one eightfold at 300 °C. The shared entropies' error can be tenfold too, and isn't in the spread."}, "known_errors": ["Against measurements on small molecules, ωB97M-V missed three of our five marks. Its reaction enthalpies are off by 7 kJ/mol on average (8%) in 27 cases with no transition metal, which passed, and by 20 (24%) in 14 with one, which missed. Its 16 rates of abstraction are off threefold on average, which passed. Its 12 other rates are off twentyfold, and their changes between like cases by 106%, which missed. The worst are its only two of transition metals: Ti(NMe2)4 with NH3 is ten million times too slow, for no known reason, and Fe(CO)4 with H2, which changes spin, 20,000 times too fast. Its 20 activation energies are off by 7 kJ/mol (42%), which missed. In that order CCSD(T), which lacks that Ti case, is off by 6%, 16%, elevenfold, eightfold and 21%. Four more cases have no calculated rate. Nearly all the rates are of silanes and germanes, and none is of Mo, W, Ru, Rh or Ir, nor of an exchange between centres, a silylation, an addition to an oxo or a transfer of O.", "In 47 random cases with a rate, most of them small, a separate search from other random starts gave one over ten times higher in 1 (2%), by 300,000 times, and over ten times lower in 2.", "DFT refines only the potential's lowest saddle for a stage, unless that fails. ", "No site's model was checked against a measurement on a surface. So a small difference between two sites may be chance."], "molecules": {"Hf(MeCp)2(CH3)2": {"spin": "singlet", "reacting_bonds": ["Hf–C 2.26 Å, order 1.08"], "charges_e": ["Hf +0.53"], "dipole_D": 1.94, "symmetry_number": 2}, "Si(NH2)4": {"spin": "singlet", "reacting_bonds": ["Si–N 1.72 Å, order 1.18"], "charges_e": ["Si +0.46"], "dipole_D": 0.01, "symmetry_number": 4}, "Hf(MeCp)2(CH3)(NH2)": {"spin": "singlet", "reacting_bonds": ["Hf–N 2.06 Å, order 1.17"], "charges_e": ["Hf +0.53"], "dipole_D": 2.1, "symmetry_number": 1}, "Si(CH3)(NH2)3": {"spin": "singlet", "reacting_bonds": ["Si–C 1.87 Å, order 1.12"], "charges_e": ["Si +0.45"], "dipole_D": 0.77, "symmetry_number": 1}}, "reaction_enthalpy_at_298_K_kJ_mol": {"ωB97M-V": -31.7, "PW6B95-D3(BJ)": -33.3, "PBE0-D3(BJ)": -34.4, "r²SCAN-D4": -35.6, "range": "3.9 kJ/mol, 12% of their mean size", "signs": "agree"}, "of_which_zero_point_kJ_mol": -0.5, "reaction_entropy_at_298_K_J_mol_K": 26.1, "ωB97M-V_reaction_free_energy_at_1_bar_kJ_mol": {"100 °C": -41.4, "200 °C": -43.7, "300 °C": -46.0, "400 °C": -48.3}, "paths": [{"whole_spin": "singlet", "tries": 224, "path": "The lowest found. A lower one may exist.", "stages": [{"imaginary_mode_cm-1": "194i", "enthalpy_over_the_free_reactants_at_298_K_kJ_mol": {"ωB97M-V": 84.7, "PW6B95-D3(BJ)": 63.9, "PBE0-D3(BJ)": 88.5, "r²SCAN-D4": 94.9, "range": "31.0 kJ/mol, 37% of their mean size", "signs": "agree"}, "of_which_zero_point_kJ_mol": 18.0, "entropy_at_298_K_J_mol_K": -217.4, "parting": ["Hf–C 2.54 Å, order 0.65", "Si–N 1.78 Å, order 0.96"], "forming": ["Hf–N 2.35 Å, order 0.52", "Si–C 2.47 Å, order 0.30"], "other_bonds_between_the_two": ["Hf–Si 3.05 Å, order 0.15", "Hf–N 2.68 Å, order 0.30"], "charge_on_the_first_reactants_atoms_e": -0.15, "structure_Å": "Hf 0.00 0.00 0.00; C -2.26 0.38 -0.25; H -2.84 -0.36 0.33; H -2.63 0.32 -1.29; H -2.57 1.37 0.14; C -0.05 0.94 -2.36; H -0.93 0.30 -2.49; H -0.43 1.92 -2.70; H 0.68 0.60 -3.10; C 2.83 -0.31 2.34; H 3.12 -0.75 3.31; H 3.42 0.62 2.22; H 3.15 -1.02 1.55; C 1.36 -0.01 2.30; C 0.30 -0.91 2.57; H 0.41 -1.97 2.78; C -0.92 -0.22 2.47; H -1.91 -0.64 2.60; C -0.63 1.14 2.20; H -1.36 1.93 2.09; C 0.77 1.27 2.10; H 1.33 2.18 1.90; C 2.72 -1.94 -1.72; H 2.80 -1.25 -2.57; H 3.44 -1.63 -0.94; H 3.05 -2.93 -2.08; C 1.32 -2.01 -1.18; C 0.13 -1.88 -1.94; H 0.09 -1.60 -2.99; C -0.97 -2.14 -1.10; H -2.02 -2.10 -1.39; C -0.47 -2.46 0.18; H -1.08 -2.74 1.04; C 0.94 -2.38 0.13; H 1.63 -2.60 0.94; N 1.78 3.04 -2.65; H 2.35 3.86 -2.75; H 1.36 2.71 -3.50; Si 1.38 2.49 -1.08; N 2.33 3.54 -0.02; H 2.02 4.49 0.09; H 3.34 3.53 -0.13; N -0.15 2.66 -0.29; H -0.21 3.27 0.51; H -1.00 2.66 -0.83; N 2.08 0.93 -0.60; H 2.43 0.41 -1.39; H 2.80 0.98 0.12"}]}], "rates": {"°C": [100, 200, 300, 400], "log10_rate_constant_cm3_per_molecule_and_s": {"ωB97M-V": [-29.7, -27.0, -25.3, -24.1], "PW6B95-D3(BJ)": [-26.7, -24.7, -23.4, -22.5], "PBE0-D3(BJ)": [-30.2, -27.4, -25.6, -24.4], "r²SCAN-D4": [-31.1, -28.2, -26.2, -24.9], "range": [4.4, 3.5, 2.8, 2.4]}, "ωB97M-V_log10_chance_per_collision": [-20.1, -17.5, -15.8, -14.6], "ωB97M-V_limited_at_300_°C_by": "a saddle", "ωB97M-V_tunnelling_factor_at_the_highest_saddle": [1.0, 1.0, 1.0, 1.0]}, "doubts": ["Some of these results are doubtful; see the notes after them."], "notes_on_the_results": {"doubts": ["The highest saddle is also held by another of the model's groups (Hf–N 2.68 Å, order 0.30). Unless that is a neighbouring group of the site itself, a surface may not offer it, so the saddle may lie too low.", "On the potential the singlet saddle's descent towards the reactants stops in a strained form, about 25 kJ/mol over them. The way between the two wasn't sought, so the barrier may be higher."]}, "run_times": ["search over shapes, conformers and spins, with the learned potential OrbMol-v2, 2 runs (34 to 35 atoms): 201 to 327 s each on 16 vCPUs (AMD EPYC, Intel Xeon).", "ωB97X-D3(BJ) relaxations and vibrations, and single points in four functionals, in PySCF, 2 runs (34 to 35 atoms): 4,568 to 4,817 s each on 16 vCPUs (AMD EPYC).", "search over shapes, conformers and spins, with the learned potential OrbMol-v2, 2 runs (13 to 14 atoms): 44 to 54 s each on 4 vCPUs (AMD EPYC).", "ωB97X-D3(BJ) relaxations and vibrations, and single points in four functionals, in PySCF, 2 runs (13 to 14 atoms): 249 to 269 s each on 8 vCPUs (AMD EPYC).", "search for a reaction's path, with the learned potential OrbMol-v2 (48 atoms): 7,200 s on 16 vCPUs (AMD EPYC).", "ωB97X-D3(BJ) saddle search and vibrations, and single points in four functionals, in PySCF (48 atoms): 17,870 s on 32 vCPUs (AMD EPYC).", "search for a reaction's path, with the learned potential OrbMol-v2 (48 atoms): 3,291 s on 32 vCPUs (AMD EPYC)."]}